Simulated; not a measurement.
{"formula": "Ba3TaP3O", "space_group": "Pnma", "property": "orbital make-up of the electronic states", "method": {"name": "r²SCAN+rVV10, with Löwdin's projections of the states", "program": "our DFT code", "known_error": "In our tests on 61 crystals, our DFT code and VASP agreed within 0.05 eV on a centre and 1 point on a share nine times in ten, but another choice of orbitals often changes a share by 10 to 60% of itself, and typically moves a centre by 0.1 eV, or by 0.3 for an early metal's d and 0.7 for a metal's p."}, "notes": ["Our DFT code projects the states on free atoms' orbitals, made orthogonal by Löwdin's method, and our own script averages over energy, so counts and shares are approximate.", "A shell's centre is the mean energy of the middle 80% of its filled states, over all its element's atoms, and its marks are the means around their 10% and 90% points. Its count includes its share of the bonds, so a formally empty shell has one too.", "What a shell has below the lowest energy that is counted, as in the 2s bands of N, O and F, is left out, so its count can be short.", "Energies are from the valence-band top, and states are counted down to −12 eV, or −17 for Ba 5p. A shell may have gaps between its marks, so its centre is a mean and needn't be a level. Weight in a distant band can pull a mark far out, and the centre too.", "The shares of the highest filled and the lowest empty state are means over any states that are degenerate with them. Those within 0.3 eV can differ, since a flatter band nearby can outweigh that state.", "The rest of the states lies in shells that aren't named, such as most elements' outer s, or in no orbital, as between the atoms. Most metals' empty p shells aren't projected on, so their neighbours' counts and shares take in part of that weight.", "The empty d shell of Ba is projected on for the shares, and not for the counts.", "The d shell of Ba is wide enough to take in part of the neighbours' states, so its weight in the filled states can be too high.", "These states are calculated without spin–orbit coupling, which would split Ba 5p and Ta 5d.", "The remaining notes are on the crystal's structure and ground state.", "The gap in r²SCAN+rVV10 is typically 20 to 30% too narrow, by our tests."], "values": {"filled_shells": {"Ba 5p": {"electrons_per_atom": 6.0, "centre_eV": -12.7, "lower_mark_eV": -13.0, "upper_mark_eV": -12.1}, "Ta 5d": {"electrons_per_atom": 3.5, "centre_eV": -2.65, "lower_mark_eV": -6.7, "upper_mark_eV": -1.1}, "P 3p": {"electrons_per_atom": 4.4, "centre_eV": -1.29, "lower_mark_eV": -2.3, "upper_mark_eV": -0.4}, "O 2p": {"electrons_per_atom": 4.9, "centre_eV": -4.51, "lower_mark_eV": -4.9, "upper_mark_eV": -3.4}}, "shares_within_0.3_eV_of_the_valence_band_top_percent": {"P 3p": 81, "Ba 5d": 12, "Ta 5d": 2, "O 2p": 1, "the rest": 4}, "shares_within_0.3_eV_of_the_conduction_band_bottom_percent": {"Ba 5d": 63, "Ta 5d": 19, "P 3p": 10, "O 2p": 1, "the rest": 7}, "shares_of_the_highest_filled_state_percent": {"P 3p": 85, "Ba 5d": 10, "Ta 5d": 1, "the rest": 4}, "shares_of_the_lowest_empty_state_percent": {"Ba 5d": 76, "Ta 5d": 11, "P 3p": 7, "O 2p": 1, "the rest": 5}}, "structure": {"cell": {"a": 6.636, "b": 10.915, "c": 13.258}, "sites": [["Ba", "4c", 0.2246, 0.25, 0.1291], ["Ba", "8d", 0.2463, 0.5449, 0.3674], ["Ta", "4c", 0.1664, 0.25, 0.5454], ["P", "4c", 0.2269, 0.25, 0.3688], ["P", "8d", 0.2368, 0.5582, 0.1163], ["O", "4c", 0.3851, 0.25, 0.9468]], "relaxed_in": "r²SCAN+rVV10", "starting_structure": "a guess, made by putting other elements into another crystal's structure, and relaxing or resizing it with learned potentials"}, "ground_state": {"method": "r²SCAN+rVV10", "program": "our DFT code", "energy_above_hull_meV_per_atom": 0, "magnetic_order": "none"}, "notes_on_the_results": {"notes": ["The highest energy at which Ba 5p holds most of the states is −12.39 eV, and the next band begins 3.00 eV above that."]}, "run_times": {"this_property": ["Our DFT code, r²SCAN+rVV10 single point with density of states, 2 runs (32 atoms, 36 k-points, 225-point k-mesh for the density of states): 98 s to 1.8 min each on 16 vCPUs (AMD EPYC).", "Of these, the runs added for the analysis of the shells (methods run: r²SCAN+rVV10) used 28 vCPU-minutes.", "Of these, the runs added for the analysis of the band edges (methods run: r²SCAN+rVV10) used 26 vCPU-minutes.", "A calculation may also rest on runs that weren't added for it."]}}